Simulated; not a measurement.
{"reaction": "SiH(N(CH3)2)3 + SiH2 → CH3N(CH3)Si(N(CH3)2)(SiH3)N(CH3)CH3", "what": "Insertion in the gas: SiH2 inserts into the Si–H bond.", "about": "One reaction of two uncharged molecules in the gas. The first is a precursor for atomic layer or chemical vapour deposition, a fragment of one or the product of its earlier exchanges, and the other a co-reactant, etchant, by-product or radical that it may meet. Such reactions run where doses overlap, and are only analogues of those on a surface. The reaction was listed by rule, so the same pair may react faster in another way, and its molecules may never have been made. Each is taken as a monomer, though some, such as BH3 and many of Al's, dimerise. Formulas show which atoms are joined, and no multiple bonds.", "method": {"program": "PySCF 2.15.1, in Gaussian basis sets with density fitting. Elements beyond Kr have scalar-relativistic core potentials, and lighter ones no relativity.", "search": "The learned potential OrbMol-v2 searched each molecule's shapes, conformers and spins. It sought the path from random guesses with the bonds half made, and by drawing the free molecules together, and followed each saddle down on both sides. Isomers of one complex are taken to interconvert freely.", "structures": "The lowest few forms of each molecule and the lowest path's saddles were relaxed in ωB97X-D3(BJ), in def2-TZVP with def2-SVP on C and H. So were that path's intermediates, and the reactants' complex and the deepest one where the potential binds them by over 34 kJ/mol, in one whole spin. That functional also gave the harmonic vibrations (by finite differences), the dipoles, the Mayer bond orders and the Hirshfeld charges, whose free atoms are spherical, spin-restricted Hartree–Fock ones.", "energies": "Single points on those structures in def2-TZVPD, with no counterpoise correction. ωB97M-V is the main method, and each molecule has the spin that is lowest in it. Open shells are unrestricted, and so is a singlet saddle, pair's complex or molecule with a partly filled d shell, where ωB97X-D3(BJ) finds that lower. Those states were tested for stability only in that functional, from which the others start. The d⁰ molecules of Cr, Ru and Os were tested too, unless a doubt says otherwise, but are taken as open shells only where all four functionals prefer that by 8 kJ/mol or more, since exact exchange favours it. Other singlet molecules are restricted and untested. r²SCAN has no exact exchange, and usually puts barriers too low. Spin–orbit coupling is left out, but for the levels of free O, OH and halogen atoms, which are from separate first-order PBE0 runs in our DFT code.", "thermal_terms": "Ideal gases at 1 bar, of rigid rotors with unscaled harmonic vibrations, each in one conformer. The entropy of modes under about 100 cm⁻¹ is damped by Grimme's formula. All the methods share these terms.", "rates": "Transition-state theory from the free reactants over each saddle, with Eckart's tunnelling. That is in series with their meeting, as hard spheres 5 Å across, and with the products' parting, by detailed balance with such a meeting (or for a single product, with its falling apart at kT/h). They're forward rates, in the limit of high pressure, with any complex in a steady state. An error of 10 kJ/mol changes one eightfold at 300 °C. The shared entropies' error can be tenfold too, and isn't in the spread."}, "known_errors": ["Against measurements on small molecules, ωB97M-V missed three of our five marks. Its reaction enthalpies are off by 7 kJ/mol on average (8%) in 27 cases with no transition metal, which passed, and by 20 (24%) in 14 with one, which missed. Its 16 rates of abstraction are off threefold on average, which passed. Its 12 other rates are off twentyfold, and their changes between like cases by 106%, which missed. The worst are its only two of transition metals: Ti(NMe2)4 with NH3 is ten million times too slow, for no known reason, and Fe(CO)4 with H2, which changes spin, 20,000 times too fast. Its 20 activation energies are off by 7 kJ/mol (42%), which missed. In that order CCSD(T), which lacks that Ti case, is off by 6%, 16%, elevenfold, eightfold and 21%. Four more cases have no calculated rate. Nearly all the rates are of silanes and germanes, and none is of Mo, W, Ru, Rh or Ir, nor of an exchange between centres, a silylation, an addition to an oxo or a transfer of O.", "In 47 random cases with a rate, most of them small, a separate search from other random starts gave one over ten times higher in 1 (2%), by 300,000 times, and over ten times lower in 2.", "DFT refines only the potential's lowest saddle for a stage, unless that fails. "], "molecules": {"SiH(N(CH3)2)3": {"spin": "singlet", "reacting_bonds": ["Si–H 1.49 Å, order 0.97"], "charges_e": ["Si +0.41"], "dipole_D": 1.03, "symmetry_number": 3}, "SiH2": {"spin": "singlet", "dipole_D": 0.27, "symmetry_number": 2}, "CH3N(CH3)Si(N(CH3)2)(SiH3)N(CH3)CH3": {"spin": "singlet", "reacting_bonds": ["Si–Si 2.34 Å, order 0.95", "Si–H 1.49 Å, order 0.94"], "charges_e": ["Si +0.35", "Si +0.15"], "dipole_D": 1.64, "symmetry_number": 1}}, "the_parted_bond_in_the_product": "Si–H 3.20 Å, order 0.00", "reaction_enthalpy_at_298_K_kJ_mol": {"ωB97M-V": -211.3, "PW6B95-D3(BJ)": -227.4, "PBE0-D3(BJ)": -240.9, "r²SCAN-D4": -243.6, "range": "32.3 kJ/mol, 14% of their mean size", "signs": "agree"}, "of_which_zero_point_kJ_mol": 13.3, "reaction_entropy_at_298_K_J_mol_K": -146.6, "ωB97M-V_reaction_free_energy_at_1_bar_kJ_mol": {"100 °C": -156.3, "200 °C": -141.3, "300 °C": -126.4, "400 °C": -111.6}, "paths": [{"whole_spin": "singlet", "tries": 112, "path": "The lowest found. A lower one may exist.", "stages": [{"saddle_between": "the reactants' complex and the product, by descents on the potential, whose saddle is like this one", "imaginary_mode_cm-1": "149i", "enthalpy_over_the_free_reactants_at_298_K_kJ_mol": {"ωB97M-V": -67.5, "PW6B95-D3(BJ)": -84.8, "PBE0-D3(BJ)": -93.8, "r²SCAN-D4": -97.9, "range": "30.4 kJ/mol, 35% of their mean size", "signs": "agree"}, "of_which_zero_point_kJ_mol": 11.1, "entropy_at_298_K_J_mol_K": -161.1, "parting": ["Si–H 1.68 Å, order 0.42"], "forming": ["Si–Si 2.52 Å, order 0.63", "Si–H 1.64 Å, order 0.50"], "charge_on_the_first_reactants_atoms_e": 0.17, "structure_Å": "C 0.00 0.00 0.00; H 0.39 -0.30 -0.99; H 0.15 -0.84 0.70; H -1.08 0.17 -0.09; N 0.66 1.19 0.50; C 2.07 0.99 0.79; H 2.63 0.66 -0.10; H 2.52 1.93 1.15; H 2.19 0.22 1.58; Si 0.14 2.75 0.01; H 1.20 3.63 -0.93; N -1.50 2.90 -0.42; C -2.17 2.23 -1.52; H -2.62 2.96 -2.21; H -2.99 1.58 -1.15; H -1.46 1.62 -2.09; C -2.41 3.74 0.35; H -3.23 3.14 0.79; H -2.86 4.51 -0.29; H -1.88 4.23 1.17; N 0.55 3.82 1.28; C 0.41 3.44 2.68; H 0.28 2.35 2.76; H -0.46 3.93 3.15; H 1.31 3.73 3.26; C 0.75 5.24 1.09; H -0.12 5.83 1.44; H 1.64 5.59 1.63; H 0.89 5.47 0.02; Si 1.18 2.72 -2.29; H 2.68 2.71 -2.14; H 0.97 4.03 -3.00"}], "lowest_complexes_found": [{"what": "the reactants' complex", "enthalpy_over_the_free_reactants_at_298_K_kJ_mol": {"ωB97M-V": -115.9, "PW6B95-D3(BJ)": -124.6, "PBE0-D3(BJ)": -126.4, "r²SCAN-D4": -127.3, "range": "11.4 kJ/mol, 9% of their mean size", "signs": "agree"}, "entropy_at_298_K_J_mol_K": -179.8, "parting": ["Si–H 1.48 Å, order 1.00"], "forming": ["Si–Si 3.11 Å, order 0.08", "Si–H 3.25 Å, order 0.00"], "other_bonds_between_the_two": ["N–Si 2.01 Å, order 0.58"], "charge_on_the_first_reactants_atoms_e": 0.3}]}], "rates": {"°C": [100, 200, 300, 400], "log10_rate_constant_cm3_per_molecule_and_s": {"ωB97M-V": [-9.4, -9.3, -9.3, -9.5], "PW6B95-D3(BJ)": [-9.4, -9.3, -9.3, -9.2], "PBE0-D3(BJ)": [-9.4, -9.3, -9.3, -9.2], "r²SCAN-D4": [-9.4, -9.3, -9.3, -9.2], "range": [0.0, 0.0, 0.0, 0.3]}, "ωB97M-V_log10_chance_per_collision": [0.0, 0.0, 0.0, -0.2], "ωB97M-V_limited_at_300_°C_by": "the reactants' meeting, so this is only a ceiling, and the need to line up can make the real rate far lower", "ωB97M-V_tunnelling_factor_at_the_highest_saddle": [1.0, 1.0, 1.0, 1.0]}, "doubts": ["A single product has to lose its energy in collisions, so at a reactor's low pressure the rate can be far lower, or the product may fall apart in another way.", "Some of these results are doubtful; see the notes after them."], "notes_on_the_results": {"doubts": ["Its highest saddle lies below the free reactants in electronic energy, where transition-state theory overstates the rate. No barrier was sought on the way into the complex before it."]}, "run_times": ["search over shapes, conformers and spins, with the learned potential OrbMol-v2, 2 runs (29 to 32 atoms): 83 to 134 s each on 16 vCPUs (AMD EPYC).", "ωB97X-D3(BJ) relaxations and vibrations, and single points in four functionals, in PySCF, 2 runs (29 to 32 atoms): 1,733 to 2,778 s each on 16 vCPUs (AMD EPYC).", "search over shapes, conformers and spins, with the learned potential OrbMol-v2 (3 atoms): 13 s on 4 vCPUs (Intel Xeon).", "ωB97X-D3(BJ) relaxations and vibrations, and single points in four functionals, in PySCF (3 atoms): 13 s on 4 vCPUs (AMD EPYC).", "search for a reaction's path, with the learned potential OrbMol-v2 (32 atoms): 1,195 s on 16 vCPUs (Intel Xeon).", "ωB97X-D3(BJ) saddle search and vibrations, and single points in four functionals, in PySCF (32 atoms): 3,758 s on 16 vCPUs (Intel Xeon).", "ωB97X-D3(BJ) relaxation of a complex, its vibrations, and single points in four functionals, in PySCF (32 atoms): 3,094 s on 16 vCPUs (AMD EPYC)."]}